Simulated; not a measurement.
{"series": "On the (111) face of a bixbyite oxide, a metal atom takes 3 Cl and then 1 PMe₃", "what_changes": "the compound", "about": "These values are gathered from the members' own records, and the series may have further members that aren't given here. A pair of members is compared in the methods that have both. The methods disagree on it if two put it in opposite orders, each by more than any stated margin, and it's otherwise too close to tell if one is within that margin. Signs are counted likewise. A percentage is null where the mean size is within the margin. Agreement between methods doesn't show that they're right.", "quantities": [{"quantity": "the energy to take up the last ligand, in eV", "methods_and_checks": ["A model of a step in thermal atomic layer etching. Materials and reagents are varied systematically, so this pair needn't be a known or workable etch. Each value is the energy of its equation's right side less the left, so a large positive one is a very unfavourable step. What isn't in square brackets is a gas. Each gas is the one written molecule, though some would condense or form dimers, as those of Al and Ga do strongly. Plane-wave PAW DFT, with no zero-point terms. Learned potentials proposed the structures, r²SCAN+rVV10 converged them, and any other method is a single point on those. RPBE has no dispersion term, so can put a state that dispersion binds, as it does a large adsorbed molecule, far too high. This sort of step hasn't been checked against measurements on surfaces. With two or more ligands on the atom, one search alone can miss a far lower form. "], "members": [{"member": "In₂O₃", "note": "[In with 3 Cl, 3 H] + PMe₃ → [In with 3 Cl and 1 PMe₃, 3 H]. With 3 Cl, 3 of the surface's own O have changed site. That state's energy includes this, on which the methods can differ much. With 3 Cl, a ligand is mainly bonded to a neighbouring In atom. With 3 Cl and 1 PMe₃, 1 Cl lies under the surface, and no way there was calculated. So that state's energy isn't that of binding on top. With 3 Cl and 1 PMe₃, 2 of the surface's own O have changed site. That state's energy includes this, on which the methods can differ much. With 3 Cl and 1 PMe₃, a ligand is mainly bonded to a neighbouring In atom. PMe₃ is trimethylphosphine. By a learned potential, the surface with 3 Cl and 1 PMe₃ on its In atom and 3 H on its O atoms is metastable by about 2.4 eV.", "r²SCAN+rVV10": -1.18, "HSE06-D3(BJ)": -1.3, "rev-vdW-DF2": -1.12, "ωB97M-V": -1.26}, {"member": "Y₂O₃", "note": "[Y with 3 Cl, 3 H] + PMe₃ → [Y with 3 Cl and 1 PMe₃, 3 H]. With 3 Cl, 3 of the surface's own O have changed site. That state's energy includes this, on which the methods can differ much. With 3 Cl and 1 PMe₃, 1 Cl lies under the surface, and no way there was calculated. So that state's energy isn't that of binding on top. With 3 Cl and 1 PMe₃, 2 of the surface's own O have changed site. That state's energy includes this, on which the methods can differ much. PMe₃ is trimethylphosphine. By a learned potential, the surface with 3 Cl and 1 PMe₃ on its Y atom and 3 H on its O atoms is metastable by about 1.1 eV.", "r²SCAN+rVV10": -0.31, "HSE06-D3(BJ)": -0.42, "rev-vdW-DF2": -0.31, "RPBE": 0.12, "ωB97M-V": -0.44}]}, {"quantity": "the energy for the atom to leave with its ligands, in eV", "methods_and_checks": ["A model of a step in thermal atomic layer etching. Materials and reagents are varied systematically, so this pair needn't be a known or workable etch. Each value is the energy of its equation's right side less the left, so a large positive one is a very unfavourable step. What isn't in square brackets is a gas. Each gas is the one written molecule, though some would condense or form dimers, as those of Al and Ga do strongly. Plane-wave PAW DFT, with no zero-point terms. Learned potentials proposed the structures, r²SCAN+rVV10 converged them, and any other method is a single point on those. RPBE has no dispersion term, so can put a state that dispersion binds, as it does a large adsorbed molecule, far too high. This sort of step hasn't been checked against measurements on surfaces. With two or more ligands on the atom, one search alone can miss a far lower form. "], "members": [{"member": "In₂O₃", "note": "[In with 3 Cl and 1 PMe₃, 3 H] → [vacancy, 3 H] + InCl₃(PMe₃). With 3 Cl and 1 PMe₃, 1 Cl lies under the surface, and no way there was calculated. So that state's energy isn't that of binding on top. With 3 Cl and 1 PMe₃, 2 of the surface's own O have changed site. That state's energy includes this, on which the methods can differ much. With 3 Cl and 1 PMe₃, a ligand is mainly bonded to a neighbouring In atom. By a learned potential, the surface with 3 Cl and 1 PMe₃ on its In atom and 3 H on its O atoms is metastable by about 2.4 eV.", "r²SCAN+rVV10": 3.52, "HSE06-D3(BJ)": 3.43, "rev-vdW-DF2": 2.76, "ωB97M-V": 3.7}, {"member": "Y₂O₃", "note": "[Y with 3 Cl and 1 PMe₃, 3 H] → [vacancy, 3 H] + YCl₃(PMe₃). With 3 Cl and 1 PMe₃, 1 Cl lies under the surface, and no way there was calculated. So that state's energy isn't that of binding on top. With 3 Cl and 1 PMe₃, 2 of the surface's own O have changed site. That state's energy includes this, on which the methods can differ much. By a learned potential, the surface with 3 Cl and 1 PMe₃ on its Y atom and 3 H on its O atoms is metastable by about 1.1 eV.", "r²SCAN+rVV10": 6.64, "HSE06-D3(BJ)": 6.83, "rev-vdW-DF2": 5.97, "RPBE": 3.68, "ωB97M-V": 7.1}]}, {"quantity": "the energy of the whole removal from this site, in eV", "methods_and_checks": ["A model of a step in thermal atomic layer etching. Materials and reagents are varied systematically, so this pair needn't be a known or workable etch. Each value is the energy of its equation's right side less the left, so a large positive one is a very unfavourable step. What isn't in square brackets is a gas. Each gas is the one written molecule, though some would condense or form dimers, as those of Al and Ga do strongly. Plane-wave PAW DFT, with no zero-point terms. Learned potentials proposed the structures, r²SCAN+rVV10 converged them, and any other method is a single point on those. RPBE has no dispersion term, so can put a state that dispersion binds, as it does a large adsorbed molecule, far too high. This sort of step hasn't been checked against measurements on surfaces. With two or more ligands on the atom, one search alone can miss a far lower form. "], "members": [{"member": "In₂O₃", "note": "[surface] + 3 HCl + PMe₃ → [vacancy, 3 H] + InCl₃(PMe₃).", "r²SCAN+rVV10": -2.9, "HSE06-D3(BJ)": -3.06, "rev-vdW-DF2": -2.68, "RPBE": -2.64, "ωB97M-V": -2.83}, {"member": "Y₂O₃", "note": "[surface] + 3 HCl + PMe₃ → [vacancy, 3 H] + YCl₃(PMe₃).", "r²SCAN+rVV10": -1.7, "HSE06-D3(BJ)": -1.73, "rev-vdW-DF2": -1.5, "RPBE": -1.79, "ωB97M-V": -1.5}], "agreement": {"margin": 0.03, "all methods but RPBE": {"on_each_member's_sign": {"agree": 2, "disagree": 0}, "on_each_pair's_order": {"agree": 1, "disagree": 0}}, "all methods": {"on_each_member's_sign": {"agree": 2, "disagree": 0}, "on_each_pair's_order": {"agree": 1, "disagree": 0}}, "HSE06-D3(BJ) against r²SCAN+rVV10": {"on_each_member's_sign": {"agree": 2, "disagree": 0}, "on_each_pair's_order": {"agree": 1, "disagree": 0}, "mean_difference": -0.095, "mean_absolute_difference_as_percent_of_the_mean_size": 4.1, "mean_absolute_difference_in_changes_between_members_as_percent_of_their_mean_size": 10.8}, "rev-vdW-DF2 against r²SCAN+rVV10": {"on_each_member's_sign": {"agree": 2, "disagree": 0}, "on_each_pair's_order": {"agree": 1, "disagree": 0}, "mean_difference": 0.21, "mean_absolute_difference_as_percent_of_the_mean_size": 9.1, "mean_absolute_difference_in_changes_between_members_as_percent_of_their_mean_size": 1.7}, "ωB97M-V against r²SCAN+rVV10": {"on_each_member's_sign": {"agree": 2, "disagree": 0}, "on_each_pair's_order": {"agree": 1, "disagree": 0}, "mean_difference": 0.135, "mean_absolute_difference_as_percent_of_the_mean_size": 5.9, "mean_absolute_difference_in_changes_between_members_as_percent_of_their_mean_size": 10.8}, "RPBE against r²SCAN+rVV10": {"on_each_member's_sign": {"agree": 2, "disagree": 0}, "on_each_pair's_order": {"agree": 1, "disagree": 0}, "mean_difference": 0.085, "mean_absolute_difference_as_percent_of_the_mean_size": 7.6, "mean_absolute_difference_in_changes_between_members_as_percent_of_their_mean_size": 29.2}}}, {"quantity": "the energy of the whole removal from the bulk crystal, in eV", "methods_and_checks": ["A model of a step in thermal atomic layer etching. Materials and reagents are varied systematically, so this pair needn't be a known or workable etch. Each value is the energy of its equation's right side less the left, so a large positive one is a very unfavourable step. What isn't in square brackets is a gas. Each gas is the one written molecule, though some would condense or form dimers, as those of Al and Ga do strongly. Plane-wave PAW DFT, with no zero-point terms. Learned potentials proposed the structures, r²SCAN+rVV10 converged them, and any other method is a single point on those. RPBE has no dispersion term, so can put a state that dispersion binds, as it does a large adsorbed molecule, far too high. This sort of step hasn't been checked against measurements on surfaces. With two or more ligands on the atom, one search alone can miss a far lower form. "], "members": [{"member": "In₂O₃", "note": "[In's share of the crystal] + 3 HCl + PMe₃ → InCl₃(PMe₃) + 1.5 H₂O.", "r²SCAN+rVV10": -1.66, "HSE06-D3(BJ)": -1.91, "rev-vdW-DF2": -1.76, "RPBE": -2.33, "ωB97M-V": -1.65}, {"member": "Y₂O₃", "note": "[Y's share of the crystal] + 3 HCl + PMe₃ → YCl₃(PMe₃) + 1.5 H₂O.", "r²SCAN+rVV10": -0.29, "HSE06-D3(BJ)": -0.33, "rev-vdW-DF2": -0.25, "RPBE": -0.9, "ωB97M-V": -0.13}], "agreement": {"margin": 0.03, "all methods but RPBE": {"on_each_member's_sign": {"agree": 2, "disagree": 0}, "on_each_pair's_order": {"agree": 1, "disagree": 0}}, "all methods": {"on_each_member's_sign": {"agree": 2, "disagree": 0}, "on_each_pair's_order": {"agree": 1, "disagree": 0}}, "HSE06-D3(BJ) against r²SCAN+rVV10": {"on_each_member's_sign": {"agree": 2, "disagree": 0}, "on_each_pair's_order": {"agree": 1, "disagree": 0}, "mean_difference": -0.145, "mean_absolute_difference_as_percent_of_the_mean_size": 14.9, "mean_absolute_difference_in_changes_between_members_as_percent_of_their_mean_size": 15.3}, "rev-vdW-DF2 against r²SCAN+rVV10": {"on_each_member's_sign": {"agree": 2, "disagree": 0}, "on_each_pair's_order": {"agree": 1, "disagree": 0}, "mean_difference": -0.03, "mean_absolute_difference_as_percent_of_the_mean_size": 7.2, "mean_absolute_difference_in_changes_between_members_as_percent_of_their_mean_size": 10.2}, "ωB97M-V against r²SCAN+rVV10": {"on_each_member's_sign": {"agree": 2, "disagree": 0}, "on_each_pair's_order": {"agree": 1, "disagree": 0}, "mean_difference": 0.085, "mean_absolute_difference_as_percent_of_the_mean_size": 8.7, "mean_absolute_difference_in_changes_between_members_as_percent_of_their_mean_size": 10.9}, "RPBE against r²SCAN+rVV10": {"on_each_member's_sign": {"agree": 2, "disagree": 0}, "on_each_pair's_order": {"agree": 1, "disagree": 0}, "mean_difference": -0.64, "mean_absolute_difference_as_percent_of_the_mean_size": 65.6, "mean_absolute_difference_in_changes_between_members_as_percent_of_their_mean_size": 4.4}}}]}